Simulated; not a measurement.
{"material": "P-3m1 BaMg₂Bi₂(0001) on R3m InSe(0001)", "family": "junctions of semiconductors and insulators", "design": {"substrate": "InSe R3m", "film": "BaMg2Bi2", "fit": 1}, "method": "One abrupt interface between two stoichiometric slabs in vacuum, at 0 K, with the film strained to the substrate. Indices are on the axes of each space group's standard setting. Each crystal was relaxed beforehand in r²SCAN+rVV10 in VASP. The learned potential PET-MAD ranked its faces and endings, and with D3 chose the arrangement, and but for magnetic metals and some other magnets set the film's thinning and inner displacements and each slab's far face, which DFT holds as they are. r²SCAN+rVV10 in our DFT code (PAW, 480 eV, dipole correction) relaxed up to 6 Å on each side of the interface, and the same atoms of each slab alone, for up to three pairs of endings. The values are those of the pair with the highest work of separation less the cost of its two cuts, which is the potential's less what the bare slabs gain in DFT. Band edges are those of the unstrained bulk crystals in HSE06, plus any spin–orbit shift, lined up by the atoms' potentials in each slab's middle, and followed to the interface along any field there. The spin–orbit shifts of BaMg₂Bi₂ are HSE06's own, on that build. They're how far the whole zone's edges move, against the mean potential, when the coupling is turned on. The spin–orbit shifts of InSe are from r²SCAN in VASP.", "check_against_measurements": {"summary": "The valence offsets were compared with published measurements on 103 pairs, whatever face was measured, and the conduction offsets on 40, many of them derived from measured gaps. They were 0.91 and 0.93 eV off (root mean square). Half of the valence offsets were within 0.38 eV, but 19 missed by over 1 eV, and the worst by 3.9 eV. Sorted afterwards, those with a face that is said to be made neutral by a partly filled plane, or with a warning of a field, did no better than predicting no change, and those with a gap of over 6 eV were about 1.2 eV off. The work and the dipole are unchecked. About a fifth of the library was added after this comparison: most of its magnets, ordered alloys and semimetals, every crystal of over 24 atoms, and those with Pr, Nd or a noble gas.", "properties": {"valence offset": {"bar": "missed, with a mean error in a change of 0.92 eV, against a bar of 0.35 and 1.76 for predicting no change", "least_change_taken_as_resolved": "0.95 eV"}, "conduction offset": {"bar": "missed, with a mean error in a change of 0.70 eV, against a bar of 0.35 and 1.42 for predicting no change", "least_change_taken_as_resolved": "0.95 eV"}}}, "known_limit": "Our DFT code often warns that a k-mesh, which is shifted off Γ, lacks the crystal's symmetry. For 107 bulk crystals with that warning, the HSE06 gaps were within 0.1 eV of VASP's. Its effect on the slabs is untested.", "warnings": ["Nothing tests how far the two crystals would react in time, or whether this interface could be grown. Other faces, endings or oxygen contents can give very different values."], "caution": "Some of these results are doubtful; see the notes after them.", "substrate": {"formula": "InSe", "space_group": "R3m", "lattice_lengths_A": [4.022, 4.022, 25.297], "face": "(0001)", "cells_in_the_ending": 1, "outer_planes_before_relaxing": "Se, In at 1.3 Å", "on_the_relaxed_bare_face": "each element's outermost atom lies at a depth of 0.0 Å for Se and 1.3 Å for In", "hse06_gap_eV": 1.12, "r2scan_rvv10_gap_without_spin_orbit_coupling_eV": 0.8, "spin_orbit_coupling_included": true, "bare_ionisation_energy_eV": 5.68, "bare_electron_affinity_eV": 4.55}, "film": {"formula": "BaMg2Bi2", "space_group": "P-3m1", "lattice_lengths_A": [4.86, 4.86, 8.248], "face": "(0001)", "cells_in_the_ending": 1, "outer_planes_before_relaxing": "Mg, Bi at 0.9 Å", "on_the_relaxed_bare_face": "each element's outermost atom lies at a depth of 0.0 Å for Mg, 0.7 Å for Bi and 3.1 Å for Ba", "note": "The lattice lengths are the unstrained crystal's, and the bare levels the strained film's.", "hse06_gap_eV": 0.49, "r2scan_rvv10_gap_without_spin_orbit_coupling_eV": 1.05, "spin_orbit_coupling_included": true, "bare_ionisation_energy_eV": 3.05, "bare_electron_affinity_eV": 2.56}, "fit": "3 cells of BaMg₂Bi₂(0001) on 4 of InSe(0001), with [01-10] along [1-210], in 56.0 Å² and 93 atoms; the film is strained by −4.5% and −4.5% in the plane and +3.4% along its normal", "values": {"valence_offset_eV": null, "conduction_offset_eV": null, "work_of_separation_J_per_m2": 0.36, "shortest_distance_across_A": 2.98, "interface_dipole_eV": null, "alignment": null}, "standard_errors": {"valence_offset_eV": null, "conduction_offset_eV": null, "interface_dipole_eV": null}, "definitions": {"valence_offset_eV": "The film's valence edge less the substrate's.", "conduction_offset_eV": "The film's conduction edge less the substrate's.", "work_of_separation_J_per_m2": "The energy to part the interface into two relaxed slabs, with the film still strained.", "shortest_distance_across_A": "The shortest distance between an atom of the substrate and one of the film.", "interface_dipole_eV": "How far joining raises the film's levels against the substrate's, from where a common vacuum level puts them.", "standard_errors": "Rough allowances for tied endings, a field in a slab, charge in r²SCAN's bands or a semimetal's gap on the k-mesh. They aren't statistical, and leave out the method's own error."}, "search": ["the learned potential PET-MAD, with D3's dispersion, relaxed 32 placings, and has a work of separation of 0.48 J/m² for this one", "InSe ends, before relaxing and in one cell of its face, in Se, In at 1.3 Å", "BaMg₂Bi₂ ends, before relaxing and in one cell of its face, in Mg, Bi at 0.9 Å"], "other_endings": [], "bonding": "shortest distance across 2.98 Å (Mg–Se, the film's atom first); contacts within 1.17 times their covalent radii and 0.7 Å of both atoms' shortest: Mg–Se 5.4 per nm² at 2.98–3.00 Å", "structure": {"cell_A": [[8.044, 0.0, 0.0], [-4.022, 6.966, 0.0], [0.0, 0.0, 61.44]], "symbols": "Se In In Se Se In In Se Se In In Se Se In In Se Se In In Se Se In In Se Se In In Se Se In In Se Se In In Se Se In In Se Se In In Se Se In In Se Mg Bi Ba Bi Mg Mg Bi Ba Bi Mg Mg Bi Ba Bi Mg Mg Bi Ba Bi Mg Mg Bi Ba Bi Mg Mg Bi Ba Bi Mg Mg Bi Ba Bi Mg Mg Bi Ba Bi Mg Mg Bi Ba Bi Mg", "substrate_atoms": 48, "positions_from_the_learned_potential_A": [[2.02, 3.49, 6.55], [0.0, 2.33, 7.82], [-0.0, 2.32, 10.61], [4.02, 0.0, 11.89], [-0.0, 2.32, 14.99], [2.01, 1.16, 16.26], [2.01, 1.16, 19.05], [0.0, 2.32, 20.32], [2.01, 1.16, 23.42], [8.04, 0.0, 24.67], [-2.0, 3.56, 27.48], [2.09, 1.04, 28.78], [4.03, 0.01, 6.55], [-2.01, 5.81, 7.82], [-2.01, 5.81, 10.61], [2.01, 3.48, 11.89], [-2.01, 5.81, 14.99], [0.0, 4.64, 16.26], [0.0, 4.64, 19.05], [-2.01, 5.81, 20.32], [-0.0, 4.64, 23.42], [6.03, 3.49, 24.67], [-4.01, 6.94, 27.48], [0.01, 4.63, 28.86], [-2.01, 3.49, 6.55], [4.03, 2.33, 7.82], [4.02, 2.32, 10.61], [8.04, 0.0, 11.89], [4.02, 2.32, 14.99], [6.03, 1.16, 16.26], [6.03, 1.16, 19.05], [4.02, 2.32, 20.32], [6.03, 1.16, 23.42], [4.03, 0.0, 24.67], [1.94, 3.42, 27.47], [6.11, 1.25, 28.78], [0.0, 0.01, 6.55], [2.02, 5.81, 7.82], [2.01, 5.81, 10.61], [6.03, 3.48, 11.89], [2.01, 5.81, 14.99], [4.02, 4.64, 16.26], [4.02, 4.64, 19.05], [2.01, 5.81, 20.32], [4.02, 4.64, 23.42], [2.0, 3.48, 24.67], [0.1, 6.9, 27.48], [3.9, 4.62, 28.78], [5.35, 4.63, 54.89], [6.69, 2.31, 54.17], [-0.01, 4.64, 51.81], [5.35, 4.63, 49.52], [6.69, 2.31, 48.51], [5.36, 4.63, 46.55], [6.7, 2.31, 45.53], [-0.01, 4.63, 43.26], [5.35, 4.63, 40.99], [6.69, 2.31, 39.98], [5.36, 4.63, 38.02], [6.7, 2.31, 37.0], [-0.01, 4.63, 34.73], [-2.59, 4.62, 32.42], [6.65, 2.2, 31.46], [1.33, 6.96, 54.89], [2.67, 4.63, 54.17], [4.02, 6.96, 51.81], [1.33, 6.96, 49.52], [2.67, 4.63, 48.51], [1.33, 6.96, 46.55], [2.67, 4.63, 45.53], [4.01, 6.96, 43.26], [1.33, 6.96, 40.99], [2.67, 4.63, 39.98], [1.33, 6.96, 38.02], [2.67, 4.63, 37.0], [4.02, 6.95, 34.59], [1.29, 6.87, 32.43], [2.79, 4.64, 31.46], [1.33, 2.31, 54.89], [-1.35, 6.95, 54.17], [4.02, 2.31, 51.81], [1.33, 2.31, 49.52], [-1.35, 6.95, 48.51], [1.33, 2.31, 46.55], [-1.35, 6.96, 45.53], [4.01, 2.31, 43.26], [1.33, 2.31, 40.99], [-1.35, 6.95, 39.98], [1.33, 2.31, 38.02], [-1.35, 6.96, 37.0], [4.02, 2.31, 34.6], [1.3, 2.38, 32.43], [2.62, 0.08, 31.45]], "relaxed_positions_A": [[2.02, 3.49, 6.55], [0.0, 2.33, 7.82], [0.0, 2.32, 10.61], [4.02, 0.0, 11.89], [0.0, 2.32, 14.99], [2.01, 1.16, 16.26], [2.01, 1.16, 19.05], [0.0, 2.32, 20.32], [2.01, 1.16, 23.42], [8.04, -0.0, 24.69], [-1.99, 3.52, 27.47], [2.08, 1.08, 28.76], [4.03, 0.01, 6.55], [-2.01, 5.81, 7.82], [-2.01, 5.81, 10.61], [2.01, 3.48, 11.89], [-2.01, 5.81, 14.99], [0.0, 4.64, 16.26], [0.0, 4.64, 19.05], [-2.01, 5.81, 20.32], [0.0, 4.64, 23.42], [6.03, 3.5, 24.68], [-4.01, 6.96, 27.48], [0.02, 4.63, 28.81], [-2.01, 3.49, 6.55], [4.03, 2.33, 7.82], [4.02, 2.32, 10.61], [8.04, 0.0, 11.89], [4.02, 2.32, 14.99], [6.03, 1.16, 16.26], [6.03, 1.16, 19.05], [4.02, 2.32, 20.32], [6.03, 1.16, 23.42], [4.03, -0.0, 24.68], [1.98, 3.45, 27.47], [6.09, 1.22, 28.77], [0.0, 0.01, 6.55], [2.02, 5.81, 7.82], [2.01, 5.81, 10.61], [6.03, 3.48, 11.89], [2.01, 5.81, 14.99], [4.02, 4.64, 16.26], [4.02, 4.64, 19.05], [2.01, 5.81, 20.32], [4.02, 4.64, 23.42], [2.0, 3.47, 24.68], [0.07, 6.92, 27.47], [3.96, 4.63, 28.77], [5.36, 4.64, 54.82], [6.7, 2.32, 54.1], [0.0, 4.64, 51.73], [5.36, 4.64, 49.45], [6.7, 2.32, 48.43], [5.37, 4.64, 46.47], [6.71, 2.32, 45.46], [0.0, 4.64, 43.19], [5.36, 4.64, 40.92], [6.7, 2.32, 39.9], [5.37, 4.64, 37.94], [6.71, 2.32, 36.93], [0.0, 4.64, 34.7], [-2.62, 4.63, 32.35], [6.68, 2.26, 31.51], [1.34, 6.96, 54.82], [2.68, 4.64, 54.1], [4.03, 6.96, 51.73], [1.34, 6.96, 49.45], [2.68, 4.64, 48.43], [1.34, 6.96, 46.47], [2.68, 4.64, 45.46], [4.02, 6.96, 43.19], [1.34, 6.96, 40.92], [2.68, 4.64, 39.9], [1.34, 6.96, 37.94], [2.68, 4.64, 36.93], [4.02, 6.96, 34.63], [1.31, 6.91, 32.35], [2.74, 4.63, 31.51], [1.34, 2.32, 54.82], [-1.34, 6.96, 54.1], [4.03, 2.32, 51.73], [1.34, 2.32, 49.45], [-1.34, 6.96, 48.43], [1.34, 2.32, 46.47], [-1.34, 6.96, 45.46], [4.02, 2.32, 43.19], [1.34, 2.32, 40.92], [-1.34, 6.96, 39.9], [1.34, 2.32, 37.94], [-1.34, 6.96, 36.93], [4.02, 2.31, 34.64], [1.31, 2.36, 32.36], [2.64, 0.04, 31.51]], "largest_force_eV_per_A": 0.019}, "notes_on_the_results": {"warnings": ["The slab of InSe carries a field. The values are less sure for that.", "The comparison with measurements had no search of the whole zone, and took every spin–orbit shift from r²SCAN, so it doesn't test how the edges of BaMg₂Bi₂ are found here."], "why_null": "Values of valence_offset_eV, conduction_offset_eV, interface_dipole_eV and alignment that aren't known to be sound are left out."}, "run_times": ["structure search with the learned potential PET-MAD and D3 (93 atoms): 78 s on 16 vCPUs (Intel Xeon).", "r²SCAN+rVV10 potentials and edges of a bulk crystal in our DFT code, 2 runs (4 to 5 atoms): 4 to 8 s each on 16 vCPUs (AMD EPYC, Intel Xeon).", "HSE06 band edges of a bulk crystal in our DFT code, 2 runs (4 to 5 atoms): 9 to 13 s each on 16 vCPUs (AMD EPYC).", "r²SCAN+rVV10 relaxation of a slab in our DFT code, 3 runs (45 to 93 atoms): 44 to 130 s each on 16 vCPUs (AMD EPYC, Intel Xeon).", "r²SCAN+rVV10 single point of a slab in our DFT code, 3 runs (45 to 93 atoms): 61 to 285 s each on 16 vCPUs (Intel Xeon).", "HSE06 band edges of InSe, at listed points and over the zone, in our DFT code (4 atoms): 20 s on 16 vCPUs (AMD EPYC).", "HSE06 band edges of BaMg₂Bi₂, at listed points and over the zone, in our DFT code (5 atoms): 14 s on 16 vCPUs (Intel Xeon).", "HSE06 band edges of BaMg₂Bi₂ over the zone, without and with spin–orbit coupling, each started from r²SCAN, in our DFT code (5 atoms): 392 s on 16 vCPUs (Intel Xeon)."]}